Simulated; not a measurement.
{"formula": "In4S3", "space_group": "Pnnm", "property": "Bader charges", "method": {"name": "r²SCAN+rVV10, with Bader's analysis of the density", "program": "our DFT code", "known_error": "In our tests on over 100 crystals, our DFT code's and VASP's mean charges of an element differed by 0.01 e in the median, and by about 0.3 e at most, in perchlorates, where our DFT code's match a calculation with all the electrons."}, "notes": ["Sites are numbered by element in the order of the structure's list, and are given only where an element's atoms differ by 0.05 e or more.", "A Bader charge is not an oxidation state: in a salt it's usually smaller, and in an alloy it also counts how the atoms share the space.", "Our own script averages the atoms' charges, and gives any maximum of the density on a bond between two like atoms of a non-metal or metalloid to those atoms."], "caution": "The crystal's structure or ground state is in some doubt; see the notes after the results.", "structure": {"cell": {"a": 12.132, "b": 14.986, "c": 3.9}, "sites": [["In", "4g", 0.0274, 0.1889, 0], ["In", "4g", 0.106, 0.4242, 0], ["In", "4g", 0.1412, 0.0288, 0], ["In", "4g", 0.1618, 0.7062, 0], ["S", "4g", 0.3394, 0.095, 0], ["S", "4g", 0.3368, 0.4242, 0], ["S", "4g", 0.3573, 0.766, 0]], "relaxed_in": "r²SCAN+rVV10", "starting_structure": "a guess, made by putting other elements into another crystal's structure, and relaxing or resizing it with learned potentials"}, "values": {"mean_charges_e": {"In": 0.77, "S": -1.02}, "charges_of_unlike_sites_e": {"In1": 0.63, "In2": 0.66, "In3": 0.86, "In4": 0.91}, "mean_basin_volumes_Å3": {"In": 23.3, "S": 28.0}}, "ground_state": {"method": "r²SCAN+rVV10", "program": "our DFT code", "energy_above_hull_meV_per_atom": 21, "magnetic_order": "none"}, "notes_on_the_results": {"notes": ["The remaining notes are on the crystal's structure and ground state.", "At its size, the gap in r²SCAN+rVV10 is typically 20 to 40% too narrow, by our tests, and can be under half the real one."]}, "run_times": {"this_property": ["Our DFT code, r²SCAN+rVV10 single point with Bader charges (28 atoms, 56 k-points): 16 s on 16 vCPUs (AMD EPYC)."]}}